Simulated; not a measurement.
{"series": "Ordered monolayers: R = phenyl; bare Co(0001); 3.17 molecules per nm²", "what_changes": "the head", "about": "These values are gathered from the members' own records, and the series may have further members that aren't given here. A pair of members is compared in the methods that have both. The methods disagree on it if two put it in opposite orders, each by more than any stated margin, and it's otherwise too close to tell if one is within that margin. Signs are counted likewise. A percentage is null where the mean size is within the margin. Agreement between methods doesn't show that they're right.", "quantities": [{"quantity": "the energy of the equation, per molecule, in eV", "methods_and_checks": ["Plane-wave PAW DFT in VASP 6.6.1, at 0 K with no vibrations. rev-vdW-DF2 relaxed the structures, and r²SCAN+rVV10, optB88-vdW and BEEF-vdW are single points on those. These calculations missed our marks against measured monolayers, as their changes of work function are off by 69 to 87%, mostly too negative, and their energies are unchecked. A second, harder search of 55 random layers found a packing over 0.1 eV lower for 3 of them, by up to 0.3 eV (16%). It moved their changes of work function, which depend strongly on the packing, by about 0.14 eV (12%) on average, and by up to 1.6 eV."], "members": [{"member": "R–COOH → RCOO* + ½ H₂", "note": "A ring has leant over, and binds the metal through its own carbons, so its values are unlike an upright layer's, which in BEEF-vdW is often the lower.", "rev-vdW-DF2": -1.72, "r²SCAN+rVV10": -1.65, "optB88-vdW": -1.7, "BEEF-vdW": -0.69}, {"member": "R–C≡CH → RCC* + ½ H₂", "note": "A ring has leant over, and binds the metal through its own carbons, so its values are unlike an upright layer's, which in BEEF-vdW is often the lower.", "rev-vdW-DF2": -2.47, "r²SCAN+rVV10": -2.27, "optB88-vdW": -2.21, "BEEF-vdW": -1.19}, {"member": "R–NH₂ → RNH₂*", "note": "Not every molecule has a bond to the face, going by distances. A ring has leant over, and binds the metal through its own carbons, so its values are unlike an upright layer's, which in BEEF-vdW is often the lower.", "rev-vdW-DF2": -1.33, "r²SCAN+rVV10": -1.2, "optB88-vdW": -1.29, "BEEF-vdW": -0.46}, {"member": "R–OH → RO* + ½ H₂", "note": "A ring has leant over, and binds the metal through its own carbons, so its values are unlike an upright layer's, which in BEEF-vdW is often the lower.", "rev-vdW-DF2": -1.34, "r²SCAN+rVV10": -1.22, "optB88-vdW": -1.32, "BEEF-vdW": -0.49}, {"member": "R–PO(OH)₂ → RPO₃* + H₂", "note": "A ring has leant over, and binds the metal through its own carbons, so its values are unlike an upright layer's, which in BEEF-vdW is often the lower.", "rev-vdW-DF2": -1.65, "r²SCAN+rVV10": -1.73, "optB88-vdW": -1.69, "BEEF-vdW": -0.52}, {"member": "R–PO(OH)₂ → RPO₃H* + ½ H₂", "note": "A ring has leant over, and binds the metal through its own carbons, so its values are unlike an upright layer's, which in BEEF-vdW is often the lower.", "rev-vdW-DF2": -2.32, "r²SCAN+rVV10": -2.41, "optB88-vdW": -2.36, "BEEF-vdW": -1.14}, {"member": "R–SH → RS* + ½ H₂", "note": "A ring has leant over, and binds the metal through its own carbons, so its values are unlike an upright layer's, which in BEEF-vdW is often the lower.", "rev-vdW-DF2": -2.45, "r²SCAN+rVV10": -2.47, "optB88-vdW": -2.3, "BEEF-vdW": -1.43}, {"member": "R–SO₃H → RSO₃* + ½ H₂", "note": "A ring has leant over, and binds the metal through its own carbons, so its values are unlike an upright layer's, which in BEEF-vdW is often the lower.", "rev-vdW-DF2": -2.14, "r²SCAN+rVV10": -2.15, "optB88-vdW": -2.17, "BEEF-vdW": -1.06}], "agreement": {"margin": 0.1, "all methods": {"on_each_member's_sign": {"agree": 8, "disagree": 0}, "on_each_pair's_order": {"agree": 19, "disagree": 1, "too_close_to_tell": 8}}, "r²SCAN+rVV10 against rev-vdW-DF2": {"on_each_member's_sign": {"agree": 8, "disagree": 0}, "on_each_pair's_order": {"agree": 23, "disagree": 1, "too_close_to_tell": 4}, "mean_difference": 0.04, "mean_absolute_difference_as_percent_of_the_mean_size": 4.7, "mean_absolute_difference_in_changes_between_members_as_percent_of_their_mean_size": 22.4}, "optB88-vdW against rev-vdW-DF2": {"on_each_member's_sign": {"agree": 8, "disagree": 0}, "on_each_pair's_order": {"agree": 22, "disagree": 1, "too_close_to_tell": 5}, "mean_difference": 0.0475, "mean_absolute_difference_as_percent_of_the_mean_size": 3.9, "mean_absolute_difference_in_changes_between_members_as_percent_of_their_mean_size": 20.4}, "BEEF-vdW against rev-vdW-DF2": {"on_each_member's_sign": {"agree": 8, "disagree": 0}, "on_each_pair's_order": {"agree": 21, "disagree": 0, "too_close_to_tell": 7}, "mean_difference": 1.06, "mean_absolute_difference_as_percent_of_the_mean_size": 54.7, "mean_absolute_difference_in_changes_between_members_as_percent_of_their_mean_size": 31.0}}}, {"quantity": "the change of work function, in eV", "methods_and_checks": ["Plane-wave PAW DFT in VASP 6.6.1, at 0 K with no vibrations. rev-vdW-DF2 relaxed the structures, and r²SCAN+rVV10, optB88-vdW and BEEF-vdW are single points on those. These calculations missed our marks against measured monolayers, as their changes of work function are off by 69 to 87%, mostly too negative, and their energies are unchecked. A second, harder search of 55 random layers found a packing over 0.1 eV lower for 3 of them, by up to 0.3 eV (16%). It moved their changes of work function, which depend strongly on the packing, by about 0.14 eV (12%) on average, and by up to 1.6 eV."], "members": [{"member": "R–COOH → RCOO* + ½ H₂", "note": "A ring has leant over, and binds the metal through its own carbons, so its values are unlike an upright layer's, which in BEEF-vdW is often the lower.", "rev-vdW-DF2": -1.24, "r²SCAN+rVV10": -1.32, "optB88-vdW": -1.22, "BEEF-vdW": -1.06}, {"member": "R–C≡CH → RCC* + ½ H₂", "note": "A ring has leant over, and binds the metal through its own carbons, so its values are unlike an upright layer's, which in BEEF-vdW is often the lower.", "rev-vdW-DF2": -1.32, "r²SCAN+rVV10": -1.42, "optB88-vdW": -1.3, "BEEF-vdW": -1.13}, {"member": "R–NH₂ → RNH₂*", "note": "Not every molecule has a bond to the face, going by distances. A ring has leant over, and binds the metal through its own carbons, so its values are unlike an upright layer's, which in BEEF-vdW is often the lower.", "rev-vdW-DF2": -1.68, "r²SCAN+rVV10": -1.8, "optB88-vdW": -1.67, "BEEF-vdW": -1.55}, {"member": "R–OH → RO* + ½ H₂", "note": "A ring has leant over, and binds the metal through its own carbons, so its values are unlike an upright layer's, which in BEEF-vdW is often the lower.", "rev-vdW-DF2": -1.33, "r²SCAN+rVV10": -1.43, "optB88-vdW": -1.3, "BEEF-vdW": -1.13}, {"member": "R–PO(OH)₂ → RPO₃* + H₂", "note": "A ring has leant over, and binds the metal through its own carbons, so its values are unlike an upright layer's, which in BEEF-vdW is often the lower.", "rev-vdW-DF2": -0.34, "r²SCAN+rVV10": -0.37, "optB88-vdW": -0.29, "BEEF-vdW": -0.13}, {"member": "R–PO(OH)₂ → RPO₃H* + ½ H₂", "note": "A ring has leant over, and binds the metal through its own carbons, so its values are unlike an upright layer's, which in BEEF-vdW is often the lower.", "rev-vdW-DF2": -0.46, "r²SCAN+rVV10": -0.53, "optB88-vdW": -0.42, "BEEF-vdW": -0.27}, {"member": "R–SH → RS* + ½ H₂", "note": "A ring has leant over, and binds the metal through its own carbons, so its values are unlike an upright layer's, which in BEEF-vdW is often the lower.", "rev-vdW-DF2": -1.52, "r²SCAN+rVV10": -1.64, "optB88-vdW": -1.49, "BEEF-vdW": -1.33}, {"member": "R–SO₃H → RSO₃* + ½ H₂", "note": "A ring has leant over, and binds the metal through its own carbons, so its values are unlike an upright layer's, which in BEEF-vdW is often the lower.", "rev-vdW-DF2": -0.66, "r²SCAN+rVV10": -0.7, "optB88-vdW": -0.62, "BEEF-vdW": -0.46}], "agreement": {"margin": 0.3, "all methods": {"on_each_member's_sign": {"agree": 6, "disagree": 0, "too_close_to_tell": 2}, "on_each_pair's_order": {"agree": 19, "disagree": 0, "too_close_to_tell": 9}}, "r²SCAN+rVV10 against rev-vdW-DF2": {"on_each_member's_sign": {"agree": 8, "disagree": 0}, "on_each_pair's_order": {"agree": 19, "disagree": 0, "too_close_to_tell": 9}, "mean_difference": -0.0825, "mean_absolute_difference_as_percent_of_the_mean_size": 7.7, "mean_absolute_difference_in_changes_between_members_as_percent_of_their_mean_size": 6.8}, "optB88-vdW against rev-vdW-DF2": {"on_each_member's_sign": {"agree": 7, "disagree": 0, "too_close_to_tell": 1}, "on_each_pair's_order": {"agree": 19, "disagree": 0, "too_close_to_tell": 9}, "mean_difference": 0.03, "mean_absolute_difference_as_percent_of_the_mean_size": 2.8, "mean_absolute_difference_in_changes_between_members_as_percent_of_their_mean_size": 2.6}, "BEEF-vdW against rev-vdW-DF2": {"on_each_member's_sign": {"agree": 6, "disagree": 0, "too_close_to_tell": 2}, "on_each_pair's_order": {"agree": 19, "disagree": 0, "too_close_to_tell": 9}, "mean_difference": 0.186, "mean_absolute_difference_as_percent_of_the_mean_size": 17.4, "mean_absolute_difference_in_changes_between_members_as_percent_of_their_mean_size": 4.1}}}]}